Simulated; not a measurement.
{"series": "Pairs of an interstitial H with a defect on a site of Sn in rutile SnO2, at the charge 0", "what_changes": "the partner", "about": "These values are gathered from the members' own records, and the series may have further members that aren't given here. A pair of members is compared in the methods that have both. The methods disagree on it if two put it in opposite orders, each by more than any stated margin, and it's otherwise too close to tell if one is within that margin. Signs are counted likewise. A percentage is null where the mean size is within the margin. Agreement between methods doesn't show that they're right.", "quantities": [{"quantity": "the relaxation volume, in Å³", "methods_and_checks": ["Plane-wave PAW DFT, from supercells' stresses, with each method on its own lattice. Against measurements, and as a share of their mean size, HSE06 missed the volumes of 12 dopants in Si, Ge, GaAs and diamond by 20% on average, the pressure shifts of 16 levels in Si, Ge, GaAs and InP by 19%, and the traceless dipoles of 6 defects in Si and diamond by 26%, with every clear sign right. Most of those levels' shifts are largely the band's own. No other host was checked, and so no oxide or nitride."], "members": [{"member": "Ga on a site of Sn", "HSE06": -2.1, "DD-r²SCAN": -2.3, "r²SCAN": -2.5, "HSEsol": -2.5}, {"member": "In on a site of Sn", "HSE06": 6.2, "DD-r²SCAN": 5.9, "r²SCAN": 6.0, "HSEsol": 5.7}, {"member": "Zn on a site of Sn", "HSE06": 4.0, "DD-r²SCAN": 3.6, "HSEsol": 3.2}], "agreement": {"margin": 0.7, "all methods": {"on_each_member's_sign": {"agree": 3, "disagree": 0}, "on_each_pair's_order": {"agree": 3, "disagree": 0}}, "DD-r²SCAN against HSE06": {"on_each_member's_sign": {"agree": 3, "disagree": 0}, "on_each_pair's_order": {"agree": 3, "disagree": 0}, "mean_difference": -0.3, "mean_absolute_difference_as_percent_of_the_mean_size": 7.3, "mean_absolute_difference_in_changes_between_members_as_percent_of_their_mean_size": 2.4}, "HSEsol against HSE06": {"on_each_member's_sign": {"agree": 3, "disagree": 0}, "on_each_pair's_order": {"agree": 3, "disagree": 0}, "mean_difference": -0.567, "mean_absolute_difference_as_percent_of_the_mean_size": 13.8, "mean_absolute_difference_in_changes_between_members_as_percent_of_their_mean_size": 4.8}, "r²SCAN against HSE06": {"on_each_member's_sign": {"agree": 2, "disagree": 0}, "on_each_pair's_order": {"agree": 1, "disagree": 0}, "mean_difference": -0.3, "mean_absolute_difference_as_percent_of_the_mean_size": 7.2, "mean_absolute_difference_in_changes_between_members_as_percent_of_their_mean_size": 2.4}}}]}